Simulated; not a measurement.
{"material": "amorphous As₅₀Ga₅Se₂₃.₄S₂₁.₆", "family": "chalcogenide glasses", "design": {"Ge": 0, "As": 50, "Sb": 0, "Si": 0, "Ga": 5, "chalcogens": {"Se": 52, "S": 48}}, "nominal_atomic_percent": {"As": 50, "Ga": 5, "Se": 23.4, "S": 21.6}, "method": "One small cell of this glass, which a learned potential quenched from the melt. r²SCAN-D3 in the DFT code relaxed the atoms without spin, in a cell whose volume the potential had set, and HSE06 was run on the result. A gap lies between a cell's highest filled and lowest empty levels at Γ. The gap without tail states leaves about four orbitals per hundred atoms out of each band. The formation energy is from the elements' crystals, with no correction. The quench is many orders of magnitude faster than any real melt's, and the glass has no hydrogen or pores, so a deposited film may be denser or lighter. This composition may crystallise or unmix when it is really melted. In tests r²SCAN-D3 lowered the potential's resting cells by 20 to 75 meV/atom, so the potential's structures are approximate.", "check_against_measurements": "None of these values has been checked against measurements.", "atoms_in_the_cell": {"As": 40, "Ga": 4, "S": 17, "Se": 19}, "shows_crystalline_order": false, "formation_energy_ev_per_atom": -0.067, "r2scan_gap_ev": 0.615, "r2scan_gap_without_tail_states_ev": 1.511, "hse06_gap_ev": 0.997, "hse06_gap_without_tail_states_ev": 1.986, "relaxation": {"converged": true, "steps": 10, "energy_change_ev": -1.544, "largest_force_left_ev_per_angstrom": 0.043}, "structure_from_the_learned_potential": {"cubic_cell_side_angstrom": 13.025, "positions_angstrom": {"As": [[1.095, 12.955, 6.193], [2.235, 2.368, 0.556], [11.852, 0.912, 5.895], [5.523, 10.603, 1.017], [2.098, 1.585, 8.027], [7.394, 3.256, 1.48], [11.105, 3.351, 2.957], [6.196, 7.277, 12.896], [2.399, 5.023, 9.776], [8.181, 0.223, 0.418], [0.81, 8.973, 12.742], [1.951, 8.749, 6.446], [9.446, 8.785, 6.942], [6.962, 0.968, 2.459], [0.745, 9.32, 3.166], [12.539, 10.448, 1.324], [8.535, 12.692, 8.35], [0.136, 11.204, 7.667], [5.092, 4.257, 1.12], [11.153, 7.0, 1.987], [1.489, 2.791, 10.333], [0.543, 0.471, 0.845], [10.808, 12.122, 7.183], [3.614, 3.196, 4.887], [5.206, 3.42, 8.163], [9.478, 5.976, 4.742], [5.312, 5.188, 11.817], [11.507, 12.083, 11.116], [10.531, 10.471, 5.42], [12.975, 4.205, 6.163], [2.306, 3.795, 6.934], [7.607, 3.029, 8.892], [6.606, 11.75, 12.148], [7.907, 8.876, 10.137], [4.534, 1.048, 7.804], [8.907, 0.765, 4.049], [4.278, 8.892, 12.745], [0.036, 6.319, 10.523], [8.601, 11.291, 4.032], [7.001, 9.349, 6.816]], "Ga": [[4.944, 6.504, 6.383], [3.827, 8.494, 8.866], [3.415, 11.855, 1.455], [9.718, 5.661, 9.492]], "S": [[5.109, 6.66, 8.631], [10.419, 3.816, 10.711], [9.725, 9.74, 8.974], [9.772, 3.674, 4.744], [12.085, 8.179, 11.628], [8.821, 7.074, 11.086], [3.18, 1.934, 11.539], [12.045, 0.947, 12.267], [3.831, 9.832, 6.959], [8.148, 1.593, 7.203], [7.488, 2.176, 12.518], [1.606, 8.068, 8.607], [1.83, 11.982, 12.806], [10.629, 1.126, 2.618], [8.313, 4.89, 7.878], [3.123, 5.803, 11.81], [8.262, 10.204, 11.956]], "Se": [[4.414, 9.984, 10.625], [11.97, 2.552, 7.632], [3.721, 1.196, 2.018], [0.545, 12.152, 9.791], [1.336, 7.53, 1.6], [9.866, 0.556, 10.141], [6.86, 11.488, 5.667], [8.902, 6.273, 2.431], [2.7, 10.668, 3.472], [11.783, 6.424, 8.513], [11.705, 6.833, 4.353], [4.329, 0.958, 5.417], [2.735, 6.657, 5.413], [6.481, 7.823, 5.072], [5.728, 4.137, 5.841], [10.491, 9.308, 1.758], [5.397, 6.479, 2.005], [0.287, 3.039, 4.053], [11.92, 4.731, 12.002]]}}, "structure_relaxed_by_dft": {"cubic_cell_side_angstrom": 13.025, "positions_angstrom": {"As": [[1.039, 12.904, 6.441], [2.088, 2.289, 0.608], [11.912, 1.047, 5.806], [5.728, 10.593, 1.059], [1.974, 1.792, 7.952], [7.377, 3.179, 1.435], [11.119, 3.209, 2.835], [6.221, 7.125, 0.092], [2.326, 5.221, 9.842], [8.195, 0.226, 0.397], [1.208, 8.662, 12.718], [1.888, 8.871, 6.549], [9.459, 8.845, 6.821], [6.951, 0.892, 2.47], [0.775, 9.592, 2.943], [12.748, 10.346, 0.78], [8.605, 12.495, 8.473], [12.785, 11.21, 7.857], [5.031, 4.169, 1.182], [11.341, 6.926, 1.774], [1.329, 2.798, 10.234], [0.749, 0.166, 0.874], [10.685, 12.292, 7.076], [3.632, 3.423, 4.935], [5.118, 3.499, 8.343], [9.5, 5.988, 4.477], [5.264, 5.142, 11.902], [11.386, 12.08, 11.29], [10.58, 10.558, 5.374], [12.841, 4.281, 6.016], [2.162, 4.044, 6.854], [7.497, 2.966, 8.999], [6.734, 11.695, 12.123], [8.065, 8.883, 10.105], [4.383, 1.155, 7.824], [8.905, 0.702, 4.028], [4.418, 8.862, 12.826], [13.009, 6.074, 10.485], [8.673, 11.214, 3.908], [7.022, 9.443, 6.768]], "Ga": [[4.913, 6.749, 6.413], [3.822, 8.704, 8.912], [3.641, 11.854, 1.345], [9.621, 5.508, 9.702]], "S": [[5.136, 6.902, 8.63], [10.288, 3.729, 10.983], [9.954, 9.644, 8.909], [9.785, 3.663, 4.553], [12.441, 7.966, 11.541], [8.92, 7.088, 11.16], [3.009, 2.056, 11.533], [12.179, 0.868, 12.407], [3.79, 9.983, 6.975], [7.819, 1.371, 7.411], [7.307, 2.095, 12.472], [1.565, 8.332, 8.706], [2.11, 11.873, 12.685], [10.626, 1.018, 2.556], [8.297, 4.809, 8.006], [3.022, 5.678, 11.943], [8.409, 10.131, 11.972]], "Se": [[4.565, 10.02, 10.731], [11.819, 2.664, 7.572], [3.835, 1.218, 1.828], [0.297, 12.338, 9.867], [1.271, 7.427, 1.822], [9.747, 0.609, 10.254], [6.966, 11.509, 5.57], [8.901, 6.486, 2.238], [2.753, 10.763, 3.354], [11.716, 6.112, 8.565], [11.768, 6.795, 4.16], [4.219, 1.16, 5.429], [2.683, 6.747, 5.49], [6.532, 7.876, 5.051], [5.618, 4.277, 6.072], [10.727, 9.204, 1.409], [5.206, 6.379, 2.174], [0.287, 2.93, 4.084], [11.926, 4.596, 12.11]]}}, "run_times": ["a learned potential's quench at 0.5 K/ps in LAMMPS, 4 melts to a run, 4 runs (400 to 401 atoms): 10,432 to 10,639 s each on 4 vCPUs (AMD EPYC).", "a learned potential's quench of 6 small cells in LAMMPS (80 atoms): 323 s on 4 vCPUs (AMD EPYC).", "r²SCAN-D3 relaxation, 6 runs (79 to 80 atoms): 113 to 372 s each on 16 vCPUs (AMD EPYC, Intel Xeon).", "r²SCAN-D3 single point, 6 runs (79 to 80 atoms): 8 to 22 s each on 16 vCPUs (AMD EPYC).", "HSE06 single point, 6 runs (79 to 80 atoms): 31 to 44 s each on 16 vCPUs (AMD EPYC)."]}